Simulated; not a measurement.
{"reaction": "AlH(CH3)2 + CF3 → AlH(CH2)(CH3) + CHF3", "what": "Abstraction in the gas: CF3 takes H from C.", "about": "One reaction of two uncharged molecules in the gas. The first is a precursor for atomic layer or chemical vapour deposition, a fragment of one or the product of its earlier exchanges, and the other a co-reactant, etchant, by-product or radical that it may meet. Such reactions run where doses overlap, and are only analogues of those on a surface. The reaction was listed by rule, so the same pair may react faster in another way, and its molecules may never have been made. Each is taken as a monomer, though some, such as BH3 and many of Al's, dimerise. Formulas show which atoms are joined, and no multiple bonds.", "method": {"program": "PySCF 2.15.1, in Gaussian basis sets with density fitting. Elements beyond Kr have scalar-relativistic core potentials, and lighter ones no relativity.", "search": "The learned potential OrbMol-v2 searched each molecule's shapes, conformers and spins. It sought the path from random guesses with the bonds half made, and by drawing the free molecules together, and followed each saddle down on both sides. Isomers of one complex are taken to interconvert freely.", "structures": "The lowest few forms of each molecule and the lowest path's saddles were relaxed in ωB97X-D3(BJ), in def2-TZVP with def2-SVP on C and H. So were that path's intermediates, and the reactants' complex and the deepest one where the potential binds them by over 34 kJ/mol, in one whole spin. That functional also gave the harmonic vibrations (by finite differences), the dipoles, the Mayer bond orders and the Hirshfeld charges, whose free atoms are spherical, spin-restricted Hartree–Fock ones.", "energies": "Single points on those structures in def2-TZVPD, with no counterpoise correction. ωB97M-V is the main method, and each molecule has the spin that is lowest in it. Open shells are unrestricted, and so is a singlet saddle, pair's complex or molecule with a partly filled d shell, where ωB97X-D3(BJ) finds that lower. Those states were tested for stability only in that functional, from which the others start. The d⁰ molecules of Cr, Ru and Os were tested too, unless a doubt says otherwise, but are taken as open shells only where all four functionals prefer that by 8 kJ/mol or more, since exact exchange favours it. Other singlet molecules are restricted and untested. r²SCAN has no exact exchange, and usually puts barriers too low. Spin–orbit coupling is left out, but for the levels of free O, OH and halogen atoms, which are from separate first-order PBE0 runs in our DFT code.", "CCSD(T)": "On restricted Hartree–Fock orbitals with a frozen core, in def2-TZVPP, plus MP2's change on going to def2-QZVPP. It isn't extrapolated to a complete basis. Transition metals' outer s and p shells, and the d shells of Ga to Br and In to I, are correlated in these valence bases with no counterpoise correction, which overbinds their saddles and complexes (by up to 26 kJ/mol, or 39%, in a few tests in MP2).", "thermal_terms": "Ideal gases at 1 bar, of rigid rotors with unscaled harmonic vibrations, each in one conformer. The entropy of modes under about 100 cm⁻¹ is damped by Grimme's formula. All the methods share these terms.", "rates": "Transition-state theory from the free reactants over each saddle, with Eckart's tunnelling. That is in series with their meeting, as hard spheres 5 Å across, and with the products' parting, by detailed balance with such a meeting (or for a single product, with its falling apart at kT/h). They're forward rates, in the limit of high pressure, with any complex in a steady state. An error of 10 kJ/mol changes one eightfold at 300 °C. The shared entropies' error can be tenfold too, and isn't in the spread."}, "known_errors": ["Against measurements on small molecules, ωB97M-V missed three of our five marks. Its reaction enthalpies are off by 7 kJ/mol on average (8%) in 27 cases with no transition metal, which passed, and by 20 (24%) in 14 with one, which missed. Its 16 rates of abstraction are off threefold on average, which passed. Its 12 other rates are off twentyfold, and their changes between like cases by 106%, which missed. The worst are its only two of transition metals: Ti(NMe2)4 with NH3 is ten million times too slow, for no known reason, and Fe(CO)4 with H2, which changes spin, 20,000 times too fast. Its 20 activation energies are off by 7 kJ/mol (42%), which missed. In that order CCSD(T), which lacks that Ti case, is off by 6%, 16%, elevenfold, eightfold and 21%. Four more cases have no calculated rate. Nearly all the rates are of silanes and germanes, and none is of Mo, W, Ru, Rh or Ir, nor of an exchange between centres, a silylation, an addition to an oxo or a transfer of O.", "In 47 random cases with a rate, most of them small, a separate search from other random starts gave one over ten times higher in 1 (2%), by 300,000 times, and over ten times lower in 2.", "DFT refines only the potential's lowest saddle for a stage, unless that fails. "], "molecules": {"AlH(CH3)2": {"spin": "singlet", "reacting_bonds": ["C–H 1.11 Å, order 0.93"], "charges_e": ["Al +0.55", "C -0.32"], "dipole_D": 0.75, "symmetry_number": 2}, "CF3": {"spin": "doublet", "dipole_D": 0.29, "symmetry_number": 3}, "AlH(CH2)(CH3)": {"spin": "doublet", "charges_e": ["Al +0.52"], "dipole_D": 0.84, "symmetry_number": 1}, "CHF3": {"spin": "singlet", "reacting_bonds": ["C–H 1.10 Å, order 0.99"], "charges_e": ["C +0.21"], "dipole_D": 1.66, "symmetry_number": 3}}, "reaction_enthalpy_at_298_K_kJ_mol": {"ωB97M-V": -34.7, "PW6B95-D3(BJ)": -26.8, "PBE0-D3(BJ)": -26.1, "r²SCAN-D4": -26.5, "CCSD(T)": -39.1, "range": "13.0 kJ/mol, 42% of their mean size", "signs": "agree"}, "of_which_zero_point_kJ_mol": 2.6, "reaction_entropy_at_298_K_J_mol_K": -8.1, "ωB97M-V_reaction_free_energy_at_1_bar_kJ_mol": {"100 °C": -32.0, "200 °C": -31.7, "300 °C": -31.5, "400 °C": -31.4}, "paths": [{"whole_spin": "doublet", "tries": 312, "path": "The lowest found. A lower one may exist.", "stages": [{"saddle_between": "the reactants' complex and the products' complex, by descents in DFT", "imaginary_mode_cm-1": "1586i", "enthalpy_over_the_free_reactants_at_298_K_kJ_mol": {"ωB97M-V": 27.0, "PW6B95-D3(BJ)": 25.9, "PBE0-D3(BJ)": 22.5, "r²SCAN-D4": 14.5, "CCSD(T)": 31.1, "range": "16.6 kJ/mol, 69% of their mean size", "signs": "agree"}, "of_which_zero_point_kJ_mol": -8.3, "entropy_at_298_K_J_mol_K": -160.2, "parting": ["C–H 1.28 Å, order 0.59"], "forming": ["C–H 1.44 Å, order 0.41"], "charge_on_the_first_reactants_atoms_e": -0.04, "spin_on_them": 0.48, "structure_Å": "Al 0.00 0.00 0.00; C 1.94 0.27 0.06; H 2.08 0.11 1.33; H 2.36 1.28 -0.09; H 2.62 -0.50 -0.34; C -1.19 1.54 0.15; H -0.73 2.36 0.72; H -1.45 1.93 -0.85; H -2.14 1.28 0.65; H -0.54 -1.46 -0.31; F 1.79 0.88 3.51; C 1.66 -0.14 2.68; F 0.32 -0.34 2.45; F 2.16 -1.24 3.23"}]}], "rates": {"°C": [100, 200, 300, 400], "log10_rate_constant_cm3_per_molecule_and_s": {"ωB97M-V": [-17.9, -17.2, -16.7, -16.3], "PW6B95-D3(BJ)": [-17.8, -17.1, -16.6, -16.2], "PBE0-D3(BJ)": [-17.3, -16.8, -16.3, -16.0], "r²SCAN-D4": [-16.3, -15.9, -15.6, -15.4], "CCSD(T)": [-18.5, -17.7, -17.1, -16.6], "range": [2.2, 1.8, 1.5, 1.2]}, "ωB97M-V_log10_chance_per_collision": [-8.5, -7.9, -7.4, -7.0], "ωB97M-V_limited_at_300_°C_by": "a saddle", "ωB97M-V_tunnelling_factor_at_the_highest_saddle": [5.3, 2.8, 2.0, 1.7]}, "run_times": ["search over shapes, conformers and spins, with the learned potential OrbMol-v2, 4 runs (4 to 10 atoms): 11 to 25 s each on 4 vCPUs (AMD EPYC, Intel Xeon).", "ωB97X-D3(BJ) relaxations and vibrations, and single points in four functionals, in PySCF, 4 runs (4 to 10 atoms): 54 to 182 s each on 4 vCPUs (AMD EPYC).", "search for a reaction's path, with the learned potential OrbMol-v2, 2 runs (14 atoms): 171 to 305 s each on 16 vCPUs (Intel Xeon).", "ωB97X-D3(BJ) saddle search and vibrations, and single points in four functionals, in PySCF (14 atoms): 1,727 s on 8 vCPUs (AMD EPYC).", "CCSD(T) in a triple-zeta basis, and MP2 in that and a quadruple-zeta one, in PySCF (14 atoms): 3,837 s on 32 vCPUs (AMD EPYC).", "CCSD(T) in a triple-zeta basis, and MP2 in that and a quadruple-zeta one, in PySCF, 3 runs (4 to 10 atoms): 69 to 158 s each on 4 vCPUs (AMD EPYC).", "CCSD(T) in a triple-zeta basis, and MP2 in that and a quadruple-zeta one, in PySCF (9 atoms): 284 s on 8 vCPUs (AMD EPYC)."]}